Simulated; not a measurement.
{"formula": "Cs3LuAs2S8", "space_group": "P-1", "property": "Bader charges", "method": {"name": "r²SCAN+rVV10, with Bader's analysis of the density", "program": "our DFT code", "known_error": "In our tests on over 100 crystals, our DFT code's and VASP's mean charges of an element differed by 0.01 e in the median, and by about 0.3 e at most, in perchlorates, where our DFT code's match a calculation with all the electrons."}, "notes": ["Sites are numbered by element in the order of the structure's list, and are given only where an element's atoms differ by 0.05 e or more.", "A Bader charge is not an oxidation state: in a salt it's usually smaller, and in an alloy it also counts how the atoms share the space.", "Our own script averages the atoms' charges, and gives any maximum of the density on a bond between two like atoms of a non-metal or metalloid to those atoms.", "The remaining notes are on the crystal's structure and ground state.", "The gap in r²SCAN+rVV10 is typically 20 to 30% too narrow, by our tests."], "values": {"mean_charges_e": {"Cs": 0.83, "Lu": 2.02, "As": 1.2, "S": -0.86}, "charges_of_unlike_sites_e": {"S1": -0.81, "S2": -0.89, "S3": -0.85, "S4": -0.91, "S5": -0.87, "S6": -0.83, "S7": -0.87, "S8": -0.9}, "mean_basin_volumes_Å3": {"Cs": 38.5, "Lu": 14.4, "As": 13.9, "S": 32.8}}, "structure": {"cell": {"a": 9.72, "b": 10.551, "c": 10.585, "alpha": 106.84, "beta": 104.73, "gamma": 114.32}, "sites": [["Cs", "1a", 0, 0, 0], ["Cs", "1d", 0.5, 0, 0], ["Cs", "2i", 0.0212, 0.7662, 0.5594], ["Cs", "2i", 0.2288, 0.4749, 0.948], ["Lu", "2i", 0.4899, 0.2232, 0.4944], ["As", "2i", 0.2435, 0.8287, 0.2441], ["As", "2i", 0.4937, 0.4006, 0.2543], ["S", "2i", 0.1301, 0.7504, 0.0151], ["S", "2i", 0.1641, 0.9745, 0.3575], ["S", "2i", 0.191, 0.6398, 0.3066], ["S", "2i", 0.3154, 0.6381, 0.6331], ["S", "2i", 0.3182, 0.3262, 0.3458], ["S", "2i", 0.3872, 0.2648, 0.0239], ["S", "2i", 0.4022, 0.3528, 0.6988], ["S", "2i", 0.4835, 0.0319, 0.6606]], "relaxed_in": "r²SCAN+rVV10", "starting_structure": "a guess, made by putting other elements into another crystal's structure, and relaxing or resizing it with learned potentials"}, "ground_state": {"method": "r²SCAN+rVV10", "program": "our DFT code", "energy_above_hull_meV_per_atom": 18, "magnetic_order": "none"}, "run_times": {"this_property": ["Our DFT code, r²SCAN+rVV10 single point with Bader charges (28 atoms, 4×4×4 k-mesh): 75 s on 16 vCPUs (Intel Xeon)."]}}